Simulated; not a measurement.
{"material": "Fd-3m Gd₂Ti₂O₇(100) on P6₃mc CdSe(11-20)", "family": "junctions of semiconductors and insulators", "design": {"substrate": "CdSe", "film": "Gd2Ti2O7", "fit": 1}, "method": "One abrupt interface between two stoichiometric slabs in vacuum, at 0 K, with the film strained to the substrate. Indices are on the axes of each space group's standard setting. Each crystal was relaxed beforehand in r²SCAN+rVV10 in VASP. The learned potential PET-MAD ranked its faces and endings, and with D3 chose the arrangement, and but for magnetic metals and some other magnets set the film's thinning and inner displacements and each slab's far face, which DFT holds as they are. r²SCAN+rVV10 in our DFT code (PAW, 480 eV, dipole correction) relaxed up to 6 Å on each side of the interface, and the same atoms of each slab alone, for up to three pairs of endings. The values are those of the pair with the highest work of separation less the cost of its two cuts, which is the potential's less what the bare slabs gain in DFT. Band edges are those of the unstrained bulk crystals in HSE06, plus any spin–orbit shift from r²SCAN in VASP, lined up by the atoms' potentials in each slab's middle, and followed to the interface along any field there.", "check_against_measurements": {"summary": "The valence offsets were compared with published measurements on 103 pairs, whatever face was measured, and the conduction offsets on 40, many of them derived from measured gaps. They were 0.91 and 0.93 eV off (root mean square). Half of the valence offsets were within 0.38 eV, but 19 missed by over 1 eV, and the worst by 3.9 eV. Sorted afterwards, those with a face that is said to be made neutral by a partly filled plane, or with a warning of a field, did no better than predicting no change, and those with a gap of over 6 eV were about 1.2 eV off. The work and the dipole are unchecked. About a fifth of the library was added after this comparison: most of its magnets, ordered alloys and semimetals, every crystal of over 24 atoms, and those with Pr, Nd or a noble gas.", "properties": {"valence offset": {"bar": "missed, with a mean error in a change of 0.92 eV, against a bar of 0.35 and 1.76 for predicting no change", "least_change_taken_as_resolved": "0.95 eV"}, "conduction offset": {"bar": "missed, with a mean error in a change of 0.70 eV, against a bar of 0.35 and 1.42 for predicting no change", "least_change_taken_as_resolved": "0.95 eV"}}}, "known_limit": "Where our DFT code holds a lanthanide's 4f shell in the core, it uses pslibrary's PAW files with an added f projector. That projector was set by agreement with VASP, so a repeat in VASP isn't wholly independent.", "warnings": ["The 4f electrons of Gd are held in the core, as for a trivalent atom, by pslibrary's PAW files with an added f projector that was set by agreement with VASP.", "Nothing tests how far the two crystals would react in time, or whether this interface could be grown. Other faces, endings or oxygen contents can give very different values."], "caution": "Some of these results are doubtful; see the notes after them.", "substrate": {"formula": "CdSe", "space_group": "P6_3mc", "lattice_lengths_A": [4.328, 4.328, 7.049], "face": "(11-20)", "cells_in_the_ending": 1, "outer_planes_before_relaxing": "Cd₂Se₂, Cd₂Se₂ at 2.2 Å", "on_the_relaxed_bare_face": "each element's outermost atom lies at a depth of 0.0 Å for Se and 0.7 Å for Cd", "hse06_gap_eV": 1.46, "r2scan_rvv10_gap_without_spin_orbit_coupling_eV": 1.08, "spin_orbit_coupling_included": true, "bare_ionisation_energy_eV": 6.15, "bare_electron_affinity_eV": 4.69}, "film": {"formula": "Gd2Ti2O7", "space_group": "Fd-3m", "lattice_lengths_A": [10.132, 10.132, 10.132], "face": "(100)", "cells_in_the_ending": 1, "outer_planes_before_relaxing": "O, GdTi at 1.3 Å, O at 2.1 Å, O₄ at 2.5 Å (the cut goes through a plane of O₅, and leaves it partly filled, with O)", "on_the_relaxed_bare_face": "each element's outermost atom lies at a depth of 0.0 Å for O, 1.2 Å for Gd and 1.3 Å for Ti", "note": "The lattice lengths are the unstrained crystal's, and the bare levels the strained film's.", "hse06_gap_eV": 4.49, "r2scan_rvv10_gap_without_spin_orbit_coupling_eV": 3.29, "spin_orbit_coupling_included": true, "bare_ionisation_energy_eV": 7.15, "bare_electron_affinity_eV": 2.66}, "fit": "1 cell of Gd₂Ti₂O₇(100) on 1 of CdSe(11-20), with [01-1] along [0001], in 52.8 Å² and 132 atoms; the film is strained by +4.6% and −1.6% in the plane and −0.9% along its normal", "values": {"valence_offset_eV": -1.4, "conduction_offset_eV": 1.63, "work_of_separation_J_per_m2": 0.64, "shortest_distance_across_A": 2.22, "interface_dipole_eV": -0.4, "alignment": "straddling (type I), with the lower conduction edge in CdSe and the higher valence edge in CdSe"}, "standard_errors": {}, "definitions": {"valence_offset_eV": "The film's valence edge less the substrate's.", "conduction_offset_eV": "The film's conduction edge less the substrate's.", "work_of_separation_J_per_m2": "The energy to part the interface into two relaxed slabs, with the film still strained.", "shortest_distance_across_A": "The shortest distance between an atom of the substrate and one of the film.", "interface_dipole_eV": "How far joining raises the film's levels against the substrate's, from where a common vacuum level puts them."}, "search": ["the learned potential PET-MAD, with D3's dispersion, relaxed 30 placings of 2 pairs of endings, and has a work of separation of 0.70 J/m² for this one", "CdSe ends, before relaxing and in one cell of its face, in Cd₂Se₂, Cd₂Se₂ at 2.2 Å", "Gd₂Ti₂O₇ ends, before relaxing and in one cell of its face, in O, GdTi at 1.3 Å, O at 2.1 Å, O₄ at 2.5 Å (the cut goes through a plane of O₅, and leaves it partly filled, with O)", "the potential has no spin, and was given Y in place of Gd"], "other_endings": ["in the same DFT with Gd₂Ti₂O₇ ending in O₂, GdTi at 1.3 Å, O at 2.1 Å, O₃ at 2.5 Å (the cut goes through a plane of O₅, and leaves it partly filled, with O₂), which ranks 0.06 J/m² behind: valence offset −3.37 eV, conduction offset −0.33 eV, dipole −0.52 eV and work of separation 0.66 J/m², with a bare ionisation energy of 9.00 eV for Gd₂Ti₂O₇ and O–Cd nearest across (its joined cell's furthest atom, of O, moved 0.90 Å; less sure, for states deep in a bare slab's gap and a rearranged bare slab)"], "bonding": "shortest distance across 2.22 Å (O–Cd, the film's atom first); contacts within 1.17 times their covalent radii and 0.7 Å of both atoms' shortest: O–Cd 1.9 per nm² at 2.22 Å, Gd–Se 1.9 per nm² at 3.12 Å, Ti–Se 1.9 per nm² at 3.22 Å", "structure": {"cell_A": [[7.049, 0.0, 0.0], [0.0, 7.497, 0.0], [0.0, 0.0, 60.48]], "symbols": "Cd Cd Se Se Cd Cd Se Se Cd Cd Se Se Cd Cd Se Se Cd Cd Se Se Cd Cd Se Se Cd Cd Se Se Cd Cd Se Se Cd Cd Se Se Cd Cd Se Se Cd Cd Se Se O Gd Ti O O O O O O Gd Gd Ti Ti O O O O O O O Gd Gd Ti Ti O O O O O O O Gd Gd Ti Ti O O O O O O O Gd Gd Ti Ti O O O O O O O Gd Gd Ti Ti O O O O O O O Gd Gd Ti Ti O O O O O O O Gd Gd Ti Ti O O O O O O Gd Ti O", "substrate_atoms": 44, "positions_from_the_learned_potential_A": [[6.67, 4.56, 8.56], [3.14, 2.93, 8.56], [4.26, 5.13, 7.86], [0.74, 2.36, 7.86], [7.03, 1.24, 10.1], [3.5, 6.25, 10.1], [4.35, 1.27, 10.2], [0.82, 6.22, 10.2], [7.02, 4.98, 12.38], [3.49, 2.51, 12.38], [4.36, 5.01, 12.31], [0.84, 2.48, 12.31], [7.05, 1.25, 14.5], [3.52, 6.25, 14.5], [4.39, 1.25, 14.5], [0.87, 6.25, 14.5], [7.05, 5.0, 16.66], [3.52, 2.5, 16.66], [4.39, 5.0, 16.66], [0.87, 2.5, 16.66], [7.05, 1.25, 18.83], [3.52, 6.25, 18.83], [4.39, 1.25, 18.83], [0.87, 6.25, 18.83], [7.05, 5.0, 20.99], [3.52, 2.5, 20.99], [4.39, 5.0, 20.99], [0.87, 2.5, 20.99], [7.05, 1.25, 23.15], [3.52, 6.25, 23.15], [4.39, 1.25, 23.15], [0.87, 6.25, 23.15], [0.0, 4.99, 25.32], [3.48, 2.57, 25.22], [4.39, 5.04, 25.34], [0.85, 2.48, 25.35], [0.01, 1.15, 27.51], [3.58, 6.24, 27.58], [4.41, 1.26, 27.29], [0.88, 6.14, 27.56], [6.73, 4.6, 29.34], [3.59, 2.83, 29.21], [4.29, 5.22, 29.87], [0.92, 2.31, 29.73], [0.06, 5.04, 52.62], [1.88, 4.81, 51.34], [5.85, 5.17, 51.37], [5.42, 6.83, 50.78], [2.15, 6.71, 50.49], [4.29, 4.14, 50.91], [6.85, 1.95, 50.37], [0.04, 4.89, 50.09], [2.16, 3.28, 49.79], [0.26, 7.45, 49.58], [3.81, 7.08, 49.11], [3.92, 3.41, 49.15], [0.32, 3.09, 49.12], [5.65, 3.27, 48.25], [5.78, 7.06, 47.97], [3.63, 1.68, 48.24], [0.84, 4.59, 47.76], [0.76, 1.65, 47.97], [3.7, 4.94, 48.17], [2.3, 7.05, 47.37], [5.85, 1.35, 46.65], [5.87, 5.17, 46.77], [2.2, 5.06, 46.67], [2.3, 1.28, 46.73], [2.32, 3.29, 45.92], [5.85, 3.29, 45.51], [0.87, 1.05, 45.47], [3.77, 5.53, 45.47], [3.77, 1.08, 45.46], [0.88, 5.51, 45.46], [5.85, 7.04, 44.98], [4.09, 3.29, 44.21], [0.56, 3.29, 44.21], [0.56, 7.04, 44.21], [4.08, 7.04, 44.21], [2.32, 7.04, 43.44], [2.32, 3.29, 42.91], [0.25, 5.53, 42.95], [4.39, 1.06, 42.95], [4.41, 5.51, 42.97], [0.24, 1.07, 42.96], [5.85, 3.29, 42.5], [2.32, 5.17, 41.7], [2.32, 1.42, 41.7], [5.85, 1.42, 41.7], [5.85, 5.17, 41.7], [5.85, 7.04, 40.9], [2.32, 7.04, 40.49], [4.39, 4.8, 40.45], [0.25, 1.78, 40.45], [0.24, 4.82, 40.43], [4.41, 1.77, 40.43], [2.32, 3.29, 39.96], [0.56, 7.04, 39.19], [4.09, 7.04, 39.19], [4.08, 3.29, 39.19], [0.56, 3.29, 39.19], [5.85, 3.29, 38.41], [5.85, 7.04, 37.88], [3.78, 1.78, 37.93], [0.87, 4.8, 37.93], [0.89, 1.77, 37.94], [3.77, 4.82, 37.94], [2.32, 7.04, 37.48], [5.8, 1.42, 36.64], [5.85, 5.11, 36.73], [2.35, 5.03, 36.68], [2.44, 1.31, 36.72], [2.35, 3.3, 36.02], [5.89, 3.31, 35.45], [0.92, 1.19, 35.26], [3.85, 5.41, 35.44], [3.8, 0.9, 35.58], [0.96, 5.42, 35.18], [6.0, 7.02, 35.15], [4.32, 3.67, 33.88], [0.8, 3.31, 34.31], [0.69, 7.16, 34.28], [4.29, 6.83, 34.24], [2.45, 7.02, 33.59], [2.46, 2.91, 32.95], [4.61, 1.05, 33.19], [4.82, 5.63, 33.06], [0.27, 0.38, 32.55], [6.22, 3.1, 32.65], [2.66, 1.04, 32.01], [5.86, 1.49, 31.96], [4.51, 1.47, 30.7]], "relaxed_positions_A": [[6.67, 4.56, 8.56], [3.14, 2.93, 8.56], [4.26, 5.13, 7.86], [0.74, 2.36, 7.86], [7.03, 1.24, 10.1], [3.5, 6.25, 10.1], [4.35, 1.27, 10.2], [0.82, 6.22, 10.2], [7.02, 4.98, 12.38], [3.49, 2.51, 12.38], [4.36, 5.01, 12.31], [0.84, 2.48, 12.31], [7.05, 1.25, 14.5], [3.52, 6.25, 14.5], [4.39, 1.25, 14.5], [0.87, 6.25, 14.5], [7.05, 5.0, 16.66], [3.52, 2.5, 16.66], [4.39, 5.0, 16.66], [0.87, 2.5, 16.66], [7.05, 1.25, 18.83], [3.52, 6.25, 18.83], [4.39, 1.25, 18.83], [0.87, 6.25, 18.83], [7.05, 5.0, 20.99], [3.52, 2.5, 20.99], [4.39, 5.0, 20.99], [0.87, 2.5, 20.99], [7.05, 1.25, 23.15], [3.52, 6.25, 23.15], [4.39, 1.25, 23.15], [0.87, 6.25, 23.15], [0.01, 4.99, 25.32], [3.48, 2.57, 25.22], [4.4, 5.04, 25.33], [0.85, 2.47, 25.34], [0.01, 1.14, 27.5], [3.59, 6.22, 27.57], [4.42, 1.23, 27.27], [0.9, 6.13, 27.56], [6.75, 4.58, 29.34], [3.59, 2.8, 29.19], [4.31, 5.2, 29.85], [0.92, 2.3, 29.7], [0.07, 5.05, 52.67], [1.89, 4.82, 51.39], [5.86, 5.18, 51.42], [5.43, 6.84, 50.83], [2.16, 6.72, 50.54], [4.3, 4.15, 50.96], [6.86, 1.96, 50.42], [0.05, 4.9, 50.14], [2.17, 3.29, 49.84], [0.27, 7.46, 49.63], [3.82, 7.08, 49.16], [3.93, 3.42, 49.2], [0.33, 3.09, 49.17], [5.66, 3.28, 48.3], [5.79, 7.07, 48.02], [3.64, 1.69, 48.29], [0.85, 4.6, 47.81], [0.77, 1.65, 48.02], [3.71, 4.95, 48.22], [2.31, 7.05, 47.42], [5.86, 1.36, 46.7], [5.89, 5.18, 46.82], [2.21, 5.07, 46.73], [2.31, 1.29, 46.78], [2.34, 3.3, 45.97], [5.86, 3.3, 45.56], [0.88, 1.06, 45.52], [3.79, 5.54, 45.52], [3.78, 1.08, 45.51], [0.89, 5.52, 45.51], [5.86, 7.05, 45.03], [4.1, 3.3, 44.26], [0.57, 3.3, 44.26], [0.57, 7.05, 44.26], [4.1, 7.05, 44.26], [2.33, 7.05, 43.49], [2.34, 3.3, 42.96], [0.26, 5.53, 43.0], [4.4, 1.06, 43.0], [4.42, 5.52, 43.02], [0.25, 1.08, 43.01], [5.86, 3.3, 42.55], [2.34, 5.18, 41.75], [2.33, 1.43, 41.75], [5.86, 1.43, 41.75], [5.86, 5.17, 41.75], [5.86, 7.05, 40.95], [2.34, 7.05, 40.54], [4.4, 4.81, 40.5], [0.26, 1.79, 40.5], [0.26, 4.83, 40.48], [4.42, 1.77, 40.48], [2.33, 3.3, 40.01], [0.57, 7.05, 39.24], [4.1, 7.05, 39.24], [4.09, 3.3, 39.24], [0.57, 3.3, 39.24], [5.86, 3.3, 38.46], [5.86, 7.05, 37.94], [3.79, 1.79, 37.98], [0.88, 4.81, 37.98], [0.9, 1.77, 37.99], [3.78, 4.83, 37.99], [2.34, 7.05, 37.53], [5.8, 1.44, 36.69], [5.87, 5.13, 36.75], [2.36, 5.05, 36.73], [2.44, 1.33, 36.77], [2.37, 3.32, 36.04], [5.87, 3.31, 35.46], [0.92, 1.19, 35.32], [3.84, 5.44, 35.48], [3.78, 0.92, 35.61], [0.94, 5.44, 35.25], [5.99, 7.05, 35.18], [4.29, 3.67, 33.9], [0.79, 3.32, 34.33], [0.67, 7.17, 34.32], [4.27, 6.86, 34.27], [2.43, 7.01, 33.63], [2.43, 2.91, 32.92], [4.58, 1.08, 33.21], [4.82, 5.67, 33.09], [0.25, 0.41, 32.6], [6.19, 3.12, 32.63], [2.62, 1.02, 31.98], [5.84, 1.49, 31.97], [4.51, 1.45, 30.7]], "largest_force_eV_per_A": 0.042}, "notes_on_the_results": {"warnings": ["Gd₂Ti₂O₇'s bare levels, and so the dipole, are those of its partly filled plane, and may be far from a real surface's. So may the line-up, where the crystals hardly bond."]}, "run_times": ["structure search with the learned potential PET-MAD and D3 (132 atoms): 430 s on 16 vCPUs (Intel Xeon).", "r²SCAN+rVV10 potentials and edges of a bulk crystal in our DFT code (4 atoms): 6 s on 16 vCPUs (AMD EPYC).", "HSE06 band edges of a bulk crystal in our DFT code (4 atoms): 26 s on 16 vCPUs (Intel Xeon).", "r²SCAN+rVV10 potentials and edges of a bulk crystal in our DFT code (22 atoms): 9 s on 16 vCPUs (AMD EPYC).", "HSE06 band edges of a bulk crystal in our DFT code (22 atoms): 91 s on 60 vCPUs (AMD EPYC).", "r²SCAN+rVV10 relaxation of a slab in our DFT code, 4 runs (88 to 132 atoms): 251 to 1,639 s each on 16 vCPUs (AMD EPYC, Intel Xeon).", "r²SCAN+rVV10 single point of a slab in our DFT code, 4 runs (88 to 132 atoms): 251 to 1,953 s each on 16 vCPUs (AMD EPYC).", "r²SCAN+rVV10 relaxation of a slab in our DFT code (44 atoms): 21 s on 16 vCPUs (AMD EPYC).", "r²SCAN+rVV10 single point of a slab in our DFT code (44 atoms): 71 s on 16 vCPUs (AMD EPYC)."]}